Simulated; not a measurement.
{"material": "P-6m2 MoC(10-11) on R-3m RbNdSe₂(0001)", "family": "metals on semiconductors and insulators", "design": {"substrate": "RbNdSe2", "film": "MoC", "fit": 1}, "method": "One abrupt interface between two stoichiometric slabs in vacuum, at 0 K, with the film strained to the substrate. Indices are on the axes of each space group's standard setting. Each crystal was relaxed beforehand in r²SCAN+rVV10 in VASP. The learned potential PET-MAD ranked its faces and endings, and with D3 chose the arrangement, and but for magnetic metals and some other magnets set the film's thinning and inner displacements and each slab's far face, which DFT holds as they are. r²SCAN+rVV10 in our DFT code (PAW, 480 eV, dipole correction) relaxed up to 6 Å on each side of the interface, and the same atoms of each slab alone, for up to three pairs of endings. The values are those of the pair with the highest work of separation less the cost of its two cuts, which is the potential's less what the bare slabs gain in DFT. Band edges are those of the unstrained bulk crystals in HSE06, plus any spin–orbit shift from r²SCAN in VASP, lined up by the atoms' potentials in each slab's middle, and followed to the interface along any field there.", "check_against_measurements": {"summary": "The barriers were compared with published measurements on 249 pairs, whatever face was measured and with a pair's two barriers related by its measured gap, and were 0.45 eV off for electrons and 0.53 for holes (root mean square), with the largest misses on wide gaps. Their differences between two substrates under one metal beat predicting none, though for electrons only narrowly without the gaps of over 5 eV, but those between two metals on one substrate didn't: they were 0.44 eV off against 0.38, though 70% of those measured at 0.2 eV or more had the right sign. The works were compared with those of 62 pairs, mostly from liquid drops on ceramics or glass and then raised by 28% (the median by which the solid metals' calculated surface energies exceed their liquids' measured surface tensions), and were 0.76 J/m² too high on average, most of all on nitrides, SiC and diamond, and their differences were worse than predicting none (1.04 against 0.54 J/m²). The dipole is unchecked. Where two metals' barriers were calculated to differ by 0.65 eV or more, the measured difference was typically a third of that, so a ranking of metals is the calculation's, and may not hold in real contacts. The 25 electron barriers that were calculated at 0.6 eV or less, with 1.5 eV or more for holes, were 0.5 eV too low on average. About a fifth of the library was added after this comparison: most of its magnets, ordered alloys and semimetals, every crystal of over 24 atoms, and those with Pr, Nd or a noble gas. Eleven electron barriers with those metals, seven of them Cr's, were then 0.77 eV off, or 0.43 without Cr on BN, which was 2.2 eV too low. Three more were stopped unfinished.", "properties": {"electron barrier": {"bar": "missed, with an error in a change of substrate of 0.63 eV, against a bar of 0.40 and 1.31 for predicting no change", "least_change_taken_as_resolved": "0.65 eV"}, "hole barrier": {"bar": "missed, with an error in a change of substrate of 0.80 eV, against a bar of 0.40 and 1.71 for predicting no change", "least_change_taken_as_resolved": "0.8 eV"}}, "failed": {"a barrier's change between two metals on one substrate": "an error of 0.44 eV, against a bar of 0.40 and 0.38 for predicting no change", "work of separation": "an error in a change of 1.04 J/m², against a bar of 0.45 and 0.54 for predicting no change"}}, "known_limit": "Against measurements of liquid metals on crystals with a gap, this method's works of separation did worse than predicting no change. They are those of ideal, clean faces, and can be many times the measured ones, above all on diamond, SiC and nitrides.", "warnings": ["The 4f electrons of Nd are held in the core, as for a trivalent atom, by pslibrary's PAW files with an added f projector that was set by agreement with VASP.", "In real RbNdSe₂, 4f levels can lie inside this gap, which may then be narrower, and neither code has them.", "Nothing tests how far the two crystals would react in time, or whether this interface could be grown. Other faces, endings or oxygen contents can give very different values."], "caution": "Some of these results are doubtful; see the notes after them.", "substrate": {"formula": "RbNdSe2", "space_group": "R-3m", "lattice_lengths_A": [4.344, 4.344, 23.773], "face": "(0001)", "cells_in_the_ending": 2, "outer_planes_before_relaxing": "Rb, Se₂ at 2.4 Å", "on_the_relaxed_bare_face": "each element's outermost atom lies at a depth of 0.0 Å for Rb, 2.0 Å for Se and 3.6 Å for Nd", "hse06_gap_eV": 2.51, "r2scan_rvv10_gap_without_spin_orbit_coupling_eV": 2.18, "spin_orbit_coupling_included": true, "bare_ionisation_energy_eV": 2.2, "bare_electron_affinity_eV": -0.31}, "film": {"formula": "MoC", "space_group": "P-6m2", "lattice_lengths_A": [2.909, 2.909, 2.82], "face": "(10-11)", "cells_in_the_ending": 1, "outer_planes_before_relaxing": "Mo, C at 0.3 Å, Mo at 1.9 Å, C at 2.2 Å", "on_the_relaxed_bare_face": "each element's outermost atom lies at a depth of 0.0 Å for Mo and 0.2 Å for C", "note": "The lattice lengths are the unstrained crystal's, and the bare levels the strained film's.", "bare_work_function_eV": 4.05}, "fit": "6 cells of MoC(10-11) on 4 of RbNdSe₂(0001), with [10-1-2] along [1-100], in 65.4 Å² and 132 atoms; the film is strained by −0.4% and −0.5% in the plane and +0.4% along its normal", "values": {"electron_barrier_eV": 2.42, "hole_barrier_eV": 0.09, "work_of_separation_J_per_m2": 0.29, "shortest_distance_across_A": 3.52, "interface_dipole_eV": 1.94}, "standard_errors": {"electron_barrier_eV": 0.2, "hole_barrier_eV": 0.2, "interface_dipole_eV": 0.2}, "definitions": {"electron_barrier_eV": "The substrate's conduction edge less the Fermi level.", "hole_barrier_eV": "The Fermi level less the substrate's valence edge.", "work_of_separation_J_per_m2": "The energy to part the interface into two relaxed slabs, with the film still strained.", "shortest_distance_across_A": "The shortest distance between an atom of the substrate and one of the film.", "interface_dipole_eV": "How far joining raises the film's levels against the substrate's, from where a common vacuum level puts them.", "standard_errors": "Rough allowances for tied endings, a field in a slab, charge in r²SCAN's bands or a semimetal's gap on the k-mesh. They aren't statistical, and leave out the method's own error."}, "search": ["the learned potential PET-MAD, with D3's dispersion, relaxed 32 placings, and has a work of separation of 0.38 J/m² for this one", "RbNdSe₂(0001) is made neutral by a partly filled outer plane, and ends, before relaxing and in 2 cells of its face, in Rb, Se₂ at 2.4 Å", "MoC ends, before relaxing and in one cell of its face, in Mo, C at 0.3 Å, Mo at 1.9 Å, C at 2.2 Å", "the potential has no spin, and was given La in place of Nd"], "other_endings": [], "bonding": "shortest distance across 3.52 Å (C–Rb, the film's atom first); contacts within 1.17 times their covalent radii and 0.7 Å of both atoms' shortest: Mo–Rb 9.2 per nm² at 3.76–4.26 Å", "structure": {"cell_A": [[-6.516, -3.762, 0.0], [4.344, -7.524, 0.0], [0.0, 0.0, 51.2]], "symbols": "Rb Se Se Nd Nd Se Se Rb Rb Se Se Nd Nd Se Se Rb Rb Se Se Nd Nd Se Se Rb Rb Se Se Nd Nd Se Se Rb Rb Se Se Nd Nd Se Se Rb Rb Se Se Nd Nd Se Se Rb C Mo C Mo C Mo C Mo C Mo C Mo C Mo C Mo C Mo C Mo C Mo C Mo C Mo C Mo C Mo C Mo C Mo C Mo C Mo C Mo C Mo C Mo C Mo C Mo C Mo C Mo C Mo C Mo C Mo C Mo C Mo C Mo C Mo C Mo C Mo C Mo C Mo C Mo C Mo C Mo C Mo C Mo", "substrate_atoms": 48, "positions_from_the_learned_potential_A": [[-2.2, -3.78, 6.64], [-4.35, -5.02, 8.71], [2.17, -8.78, 8.68], [0.01, -2.5, 10.33], [-0.02, -10.04, 10.35], [-2.17, -3.76, 12.0], [-6.52, -3.76, 12.0], [-2.17, -1.25, 14.35], [-4.34, -5.02, 14.35], [-4.34, -2.51, 16.7], [0.0, -2.51, 16.7], [-6.52, -3.76, 18.31], [-2.17, -3.76, 18.31], [-2.17, -1.25, 19.92], [-4.34, -5.02, 19.92], [0.0, -2.51, 22.28], [-4.34, -2.51, 22.28], [-2.18, -3.77, 24.54], [-2.16, -11.27, 24.54], [-4.36, -5.03, 26.25], [-2.15, -1.24, 26.21], [0.0, -2.51, 27.8], [-4.33, -2.5, 27.83], [-2.14, -3.75, 29.96], [-0.03, -7.54, 6.64], [-2.18, -8.78, 8.71], [-0.0, -5.02, 8.68], [2.19, -6.26, 10.33], [-2.19, -6.28, 10.35], [0.0, -7.52, 12.0], [-4.34, -7.52, 12.0], [0.0, -5.02, 14.35], [-2.17, -8.78, 14.35], [-2.17, -6.27, 16.7], [2.17, -6.27, 16.7], [-4.34, -7.52, 18.31], [-0.0, -7.52, 18.31], [0.0, -5.02, 19.92], [-2.17, -8.78, 19.92], [2.17, -6.27, 22.28], [-2.17, -6.27, 22.28], [-0.01, -7.53, 24.54], [-4.32, -7.52, 24.54], [-2.19, -8.79, 26.25], [0.02, -5.01, 26.2], [2.17, -6.27, 27.81], [-2.16, -6.26, 27.83], [-0.02, -7.53, 29.95], [-1.05, -3.75, 44.56], [-3.1, -3.26, 44.32], [-2.83, -4.78, 42.75], [-0.96, -3.7, 42.47], [-2.11, -2.69, 40.88], [-2.77, -4.74, 40.57], [-3.9, -3.72, 39.02], [-2.03, -2.64, 38.7], [-1.72, -4.14, 37.14], [-3.83, -3.68, 36.83], [-1.01, -2.05, 35.25], [-1.67, -4.11, 34.93], [-2.83, -3.11, 33.37], [-0.61, -10.18, 33.17], [-3.59, -6.88, 44.56], [0.88, -2.63, 44.32], [1.15, -4.15, 42.75], [-3.5, -6.83, 42.47], [-4.65, -5.83, 40.88], [1.21, -4.11, 40.57], [0.08, -3.1, 39.02], [-4.56, -5.78, 38.7], [-4.26, -7.27, 37.15], [0.15, -3.06, 36.83], [-3.53, -5.18, 35.25], [-4.21, -7.25, 34.96], [1.14, -2.49, 33.43], [-0.95, -2.02, 33.18], [0.4, -6.26, 44.56], [-1.65, -5.77, 44.32], [-1.38, -7.28, 42.75], [0.48, -6.21, 42.47], [-0.67, -5.2, 40.88], [-1.32, -7.25, 40.57], [-2.45, -6.23, 39.02], [-0.58, -5.15, 38.7], [-0.27, -6.65, 37.14], [-2.38, -6.19, 36.83], [0.44, -4.56, 35.25], [-0.23, -6.62, 34.93], [-1.39, -5.61, 33.37], [-3.51, -5.17, 33.19], [-2.14, -9.39, 44.56], [2.33, -5.14, 44.32], [2.6, -6.66, 42.75], [-2.05, -9.34, 42.47], [-3.2, -8.34, 40.88], [2.66, -6.62, 40.57], [1.53, -5.6, 39.02], [-3.12, -8.29, 38.7], [-2.81, -9.78, 37.15], [1.6, -5.56, 36.83], [-2.08, -7.69, 35.25], [-2.76, -9.75, 34.96], [2.59, -4.99, 33.43], [0.49, -4.53, 33.17], [1.84, -8.76, 44.56], [-0.2, -8.28, 44.32], [0.07, -9.79, 42.75], [1.93, -8.71, 42.47], [0.78, -7.71, 40.88], [0.13, -9.76, 40.57], [-1.0, -8.74, 39.02], [0.87, -7.66, 38.7], [1.17, -9.15, 37.14], [-0.93, -8.7, 36.83], [1.89, -7.07, 35.25], [1.22, -9.13, 34.93], [0.06, -8.12, 33.38], [-2.06, -7.68, 33.18], [-5.03, -4.37, 44.56], [3.78, -7.65, 44.32], [-0.29, -1.64, 42.75], [-4.94, -4.33, 42.47], [-1.75, -10.84, 40.88], [-0.23, -1.61, 40.57], [2.98, -8.11, 39.02], [-1.67, -10.79, 38.7], [-5.7, -4.76, 37.15], [3.05, -8.07, 36.83], [-0.63, -10.2, 35.25], [-5.66, -4.74, 34.96], [4.05, -7.5, 33.42], [1.95, -7.03, 33.18]], "relaxed_positions_A": [[-2.2, -3.78, 6.64], [-4.35, -5.02, 8.71], [2.17, -8.78, 8.68], [0.01, -2.5, 10.33], [-0.02, -10.04, 10.35], [-2.17, -3.76, 12.0], [-6.52, -3.76, 12.0], [-2.17, -1.25, 14.35], [-4.34, -5.02, 14.35], [-4.34, -2.51, 16.7], [0.0, -2.51, 16.7], [-6.52, -3.76, 18.31], [-2.17, -3.76, 18.31], [-2.17, -1.25, 19.92], [-4.34, -5.02, 19.92], [0.0, -2.51, 22.28], [-4.34, -2.51, 22.28], [-2.19, -3.77, 24.62], [-2.16, -11.28, 24.62], [-4.37, -5.03, 26.26], [-2.16, -1.25, 26.22], [-0.01, -2.51, 27.82], [-4.35, -2.51, 27.84], [-2.15, -3.76, 29.91], [-0.03, -7.54, 6.64], [-2.18, -8.78, 8.71], [-0.0, -5.02, 8.68], [2.19, -6.26, 10.33], [-2.19, -6.28, 10.35], [0.0, -7.52, 12.0], [-4.34, -7.52, 12.0], [0.0, -5.02, 14.35], [-2.17, -8.78, 14.35], [-2.17, -6.27, 16.7], [2.17, -6.27, 16.7], [-4.34, -7.52, 18.31], [0.0, -7.52, 18.31], [0.0, -5.02, 19.92], [-2.17, -8.78, 19.92], [2.17, -6.27, 22.28], [-2.17, -6.27, 22.28], [-0.01, -7.53, 24.62], [-4.33, -7.52, 24.62], [-2.19, -8.79, 26.26], [0.01, -5.01, 26.22], [2.17, -6.27, 27.82], [-2.18, -6.27, 27.83], [0.01, -7.51, 29.9], [-1.02, -3.73, 44.56], [-3.07, -3.24, 44.32], [-2.8, -4.76, 42.75], [-0.93, -3.68, 42.47], [-2.08, -2.68, 40.89], [-2.74, -4.73, 40.57], [-3.87, -3.71, 39.02], [-2.0, -2.63, 38.7], [-1.71, -4.13, 37.12], [-3.82, -3.68, 36.82], [-0.99, -2.05, 35.22], [-1.66, -4.1, 34.94], [-2.83, -3.11, 33.37], [-0.58, -10.17, 33.13], [-3.56, -6.87, 44.56], [0.91, -2.62, 44.32], [1.18, -4.13, 42.75], [-3.47, -6.82, 42.47], [-4.62, -5.81, 40.89], [1.24, -4.1, 40.57], [0.11, -3.08, 39.02], [-4.53, -5.76, 38.7], [-4.25, -7.27, 37.13], [0.16, -3.05, 36.82], [-3.52, -5.18, 35.22], [-4.2, -7.24, 34.96], [1.16, -2.48, 33.38], [-0.92, -2.0, 33.13], [0.43, -6.24, 44.56], [-1.62, -5.75, 44.32], [-1.35, -7.27, 42.75], [0.51, -6.19, 42.47], [-0.64, -5.18, 40.89], [-1.29, -7.23, 40.57], [-2.42, -6.22, 39.02], [-0.55, -5.14, 38.7], [-0.26, -6.64, 37.12], [-2.37, -6.19, 36.82], [0.46, -4.55, 35.22], [-0.21, -6.61, 34.94], [-1.38, -5.61, 33.37], [-3.48, -5.16, 33.14], [-2.11, -9.38, 44.56], [2.36, -5.12, 44.32], [2.63, -6.64, 42.75], [-2.02, -9.33, 42.47], [-3.17, -8.32, 40.89], [2.69, -6.61, 40.57], [1.56, -5.59, 39.02], [-3.09, -8.27, 38.7], [-2.8, -9.78, 37.13], [1.61, -5.56, 36.82], [-2.07, -7.69, 35.22], [-2.75, -9.75, 34.95], [2.61, -4.98, 33.38], [0.53, -4.51, 33.13], [1.87, -8.75, 44.56], [-0.17, -8.26, 44.32], [0.1, -9.78, 42.75], [1.96, -8.7, 42.47], [0.81, -7.69, 40.89], [0.16, -9.74, 40.57], [-0.97, -8.72, 39.02], [0.9, -7.64, 38.7], [1.19, -9.15, 37.12], [-0.92, -8.69, 36.82], [1.9, -7.06, 35.22], [1.23, -9.12, 34.94], [0.07, -8.12, 33.37], [-2.03, -7.66, 33.14], [-5.0, -4.36, 44.56], [3.81, -7.63, 44.32], [-0.26, -1.63, 42.75], [-4.92, -4.31, 42.47], [-1.72, -10.83, 40.89], [-0.2, -1.59, 40.57], [3.01, -8.1, 39.02], [-1.64, -10.78, 38.7], [-5.69, -4.76, 37.13], [3.06, -8.07, 36.82], [-0.63, -10.19, 35.22], [-5.64, -4.73, 34.95], [4.06, -7.49, 33.39], [1.98, -7.02, 33.14]], "largest_force_eV_per_A": 0.007}, "notes_on_the_results": {"warnings": ["RbNdSe₂'s bare levels, and so the dipole, are those of its partly filled plane, and may be far from a real surface's. So may the line-up, where the crystals hardly bond.", "The Fermi level has reached r²SCAN's own valence band, whose carriers hold it back, so the barriers are less sure. The edges are read just behind the relaxed atoms."]}, "run_times": ["structure search with the learned potential PET-MAD and D3 (132 atoms): 260 s on 16 vCPUs (AMD EPYC).", "r²SCAN+rVV10 potentials and edges of a bulk crystal in our DFT code (4 atoms): 5 s on 16 vCPUs (AMD EPYC).", "HSE06 band edges of a bulk crystal in our DFT code (4 atoms): 32 s on 16 vCPUs (AMD EPYC).", "r²SCAN+rVV10 relaxation of a slab in our DFT code, 3 runs (48 to 132 atoms): 98 to 577 s each on 16 vCPUs (AMD EPYC, Intel Xeon).", "r²SCAN+rVV10 single point of a slab in our DFT code, 3 runs (48 to 132 atoms): 68 to 489 s each on 16 vCPUs (Intel Xeon)."]}